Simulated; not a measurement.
{"material": "Pnma GeS(100) on I-42d CuBS₂(110)", "family": "junctions of semiconductors and insulators", "design": {"substrate": "CuBS2", "film": "GeS", "fit": 1}, "method": "One abrupt interface between two stoichiometric slabs in vacuum, at 0 K, with the film strained to the substrate. Indices are on the axes of each space group's standard setting. Each crystal was relaxed beforehand in r²SCAN+rVV10 in VASP. The learned potential PET-MAD ranked its faces and endings, and with D3 chose the arrangement, and but for magnetic metals and some other magnets set the film's thinning and inner displacements and each slab's far face, which DFT holds as they are. r²SCAN+rVV10 in our DFT code (PAW, 480 eV, dipole correction) relaxed up to 6 Å on each side of the interface, and the same atoms of each slab alone, for up to three pairs of endings. The values are those of the pair with the highest work of separation less the cost of its two cuts, which is the potential's less what the bare slabs gain in DFT. Band edges are those of the unstrained bulk crystals in HSE06, plus any spin–orbit shift from r²SCAN in VASP, lined up by the atoms' potentials in each slab's middle, and followed to the interface along any field there.", "check_against_measurements": {"summary": "The valence offsets were compared with published measurements on 103 pairs, whatever face was measured, and the conduction offsets on 40, many of them derived from measured gaps. They were 0.91 and 0.93 eV off (root mean square). Half of the valence offsets were within 0.38 eV, but 19 missed by over 1 eV, and the worst by 3.9 eV. Sorted afterwards, those with a face that is said to be made neutral by a partly filled plane, or with a warning of a field, did no better than predicting no change, and those with a gap of over 6 eV were about 1.2 eV off. The work and the dipole are unchecked. About a fifth of the library was added after this comparison: most of its magnets, ordered alloys and semimetals, every crystal of over 24 atoms, and those with Pr, Nd or a noble gas.", "properties": {"valence offset": {"bar": "missed, with a mean error in a change of 0.92 eV, against a bar of 0.35 and 1.76 for predicting no change", "least_change_taken_as_resolved": "0.95 eV"}, "conduction offset": {"bar": "missed, with a mean error in a change of 0.70 eV, against a bar of 0.35 and 1.42 for predicting no change", "least_change_taken_as_resolved": "0.95 eV"}}}, "known_limit": "Our DFT code often warns that a k-mesh, which is shifted off Γ, lacks the crystal's symmetry. For 107 bulk crystals with that warning, the HSE06 gaps were within 0.1 eV of VASP's. Its effect on the slabs is untested.", "warnings": ["Nothing tests how far the two crystals would react in time, or whether this interface could be grown. Other faces, endings or oxygen contents can give very different values."], "substrate": {"formula": "CuBS2", "space_group": "I-42d", "lattice_lengths_A": [4.974, 4.974, 9.012], "face": "(110)", "cells_in_the_ending": 1, "outer_planes_before_relaxing": "CuBS, S at 0.4 Å, CuBS at 1.9 Å, S at 2.1 Å", "on_the_relaxed_bare_face": "each element's outermost atom lies at a depth of 0.0 Å for S, 0.8 Å for Cu and 1.0 Å for B", "hse06_gap_eV": 2.74, "r2scan_rvv10_gap_without_spin_orbit_coupling_eV": 1.91, "spin_orbit_coupling_included": true, "bare_ionisation_energy_eV": 6.03, "bare_electron_affinity_eV": 3.29}, "film": {"formula": "GeS", "space_group": "Pnma", "lattice_lengths_A": [10.519, 3.602, 4.409], "face": "(100)", "cells_in_the_ending": 1, "outer_planes_before_relaxing": "GeS, GeS at 2.5 Å", "on_the_relaxed_bare_face": "each element's outermost atom lies at a depth of 0.0 Å for Ge and 0.3 Å for S", "note": "The lattice lengths are the unstrained crystal's, and the bare levels the strained film's.", "hse06_gap_eV": 1.69, "r2scan_rvv10_gap_without_spin_orbit_coupling_eV": 1.3, "spin_orbit_coupling_included": true, "bare_ionisation_energy_eV": 5.18, "bare_electron_affinity_eV": 3.49}, "fit": "2 cells of GeS(100) on 1 of CuBS₂(110), with [011] along [1-11], in 31.7 Å² and 84 atoms; the film is strained by +2.2% and −2.4% in the plane and +0.4% along its normal", "values": {"valence_offset_eV": 0.97, "conduction_offset_eV": -0.08, "work_of_separation_J_per_m2": 0.34, "shortest_distance_across_A": 3.29, "interface_dipole_eV": 0.12, "alignment": "between types I and II, as the two conduction edges are nearly level"}, "standard_errors": {}, "definitions": {"valence_offset_eV": "The film's valence edge less the substrate's.", "conduction_offset_eV": "The film's conduction edge less the substrate's.", "work_of_separation_J_per_m2": "The energy to part the interface into two relaxed slabs, with the film still strained.", "shortest_distance_across_A": "The shortest distance between an atom of the substrate and one of the film.", "interface_dipole_eV": "How far joining raises the film's levels against the substrate's, from where a common vacuum level puts them."}, "search": ["the learned potential PET-MAD, with D3's dispersion, relaxed 32 placings, and has a work of separation of 0.35 J/m² for this one", "CuBS₂ ends, before relaxing and in one cell of its face, in CuBS, S at 0.4 Å, CuBS at 1.9 Å, S at 2.1 Å", "GeS ends, before relaxing and in one cell of its face, in GeS, GeS at 2.5 Å"], "other_endings": [], "bonding": "shortest distance across 3.29 Å (Ge–S, the film's atom first); contacts within 1.17 times their covalent radii and 0.7 Å of both atoms' shortest: none", "structure": {"cell_A": [[5.716, 0.0, 0.0], [-1.388, 5.545, 0.0], [0.0, 0.0, 60.48]], "symbols": "S Cu B S S Cu B S S Cu B S S Cu B S S Cu B S S Cu B S S Cu B S S Cu B S S Cu B S S Cu B S S Cu B S Ge S S Ge Ge S S Ge Ge S S Ge Ge S S Ge Ge S S Ge Ge S S Ge Ge S S Ge Ge S S Ge Ge S S Ge Ge S S Ge", "substrate_atoms": 44, "positions_from_the_learned_potential_A": [[1.77, 0.6, 7.66], [2.41, 2.56, 8.45], [-0.97, 5.46, 8.59], [4.42, 3.59, 8.29], [4.9, 0.78, 9.69], [2.65, 0.03, 9.69], [-0.67, 2.72, 9.89], [1.16, 3.33, 10.11], [4.03, 3.3, 11.46], [4.33, 5.52, 11.66], [2.17, 2.78, 11.66], [2.09, 0.84, 11.81], [1.39, 3.61, 13.22], [-0.69, 2.77, 13.41], [2.86, -0.0, 13.41], [4.71, 0.55, 13.59], [1.86, 0.55, 14.98], [2.16, 2.77, 15.17], [0.0, 0.0, 15.17], [4.25, 3.61, 15.35], [4.94, 0.84, 16.74], [2.86, 0.0, 16.93], [-0.69, 2.77, 16.93], [1.16, 3.32, 17.11], [4.02, 3.32, 18.5], [0.0, 0.0, 18.68], [2.16, 2.77, 18.68], [2.08, 0.84, 18.87], [1.39, 3.61, 20.26], [-0.69, 2.77, 20.44], [2.86, -0.0, 20.44], [4.71, 0.55, 20.63], [1.85, 0.54, 22.03], [2.18, 2.77, 22.2], [4.32, 5.54, 22.19], [4.26, 3.61, 22.39], [4.94, 0.85, 23.74], [2.78, 0.21, 24.13], [-0.64, 2.77, 23.96], [1.19, 3.41, 24.16], [4.07, 3.15, 25.57], [-1.2, 5.35, 25.45], [2.34, 2.4, 25.23], [1.97, 0.91, 26.13], [-0.56, 5.46, 52.82], [0.63, 2.3, 52.5], [-0.07, 5.08, 50.47], [2.29, 5.47, 50.16], [-0.12, 0.65, 47.42], [2.24, 1.05, 47.13], [1.54, 3.82, 45.06], [2.74, 0.65, 44.77], [-0.61, 5.54, 42.14], [0.58, 2.37, 41.85], [-0.11, 5.14, 39.78], [2.24, 5.54, 39.49], [-0.12, 0.65, 36.86], [2.24, 1.05, 36.57], [1.54, 3.82, 34.5], [2.74, 0.65, 34.2], [-0.6, 5.45, 31.48], [0.6, 2.28, 31.18], [-0.07, 5.04, 29.14], [2.27, 5.48, 28.77], [2.99, 2.69, 52.82], [2.8, 5.07, 52.5], [3.48, 2.31, 50.47], [0.12, 2.7, 50.16], [2.04, 3.42, 47.42], [4.4, 3.82, 47.13], [5.1, 1.05, 45.06], [-0.81, 3.42, 44.77], [2.94, 2.77, 42.14], [2.75, 5.14, 41.85], [3.44, 2.37, 39.78], [0.08, 2.76, 39.49], [2.04, 3.42, 36.86], [4.4, 3.82, 36.57], [5.1, 1.05, 34.5], [-0.81, 3.42, 34.2], [2.95, 2.69, 31.47], [2.78, 5.06, 31.15], [3.45, 2.3, 29.14], [0.1, 2.67, 28.82]], "relaxed_positions_A": [[1.77, 0.6, 7.66], [2.41, 2.56, 8.45], [-0.97, 5.46, 8.59], [4.42, 3.59, 8.29], [4.9, 0.78, 9.69], [2.65, 0.03, 9.69], [-0.67, 2.72, 9.89], [1.16, 3.33, 10.11], [4.03, 3.3, 11.46], [4.33, 5.52, 11.66], [2.17, 2.78, 11.66], [2.09, 0.84, 11.81], [1.39, 3.61, 13.22], [-0.69, 2.77, 13.41], [2.86, 0.0, 13.41], [4.71, 0.55, 13.59], [1.86, 0.55, 14.98], [2.16, 2.77, 15.17], [0.0, 0.0, 15.17], [4.25, 3.61, 15.35], [4.94, 0.84, 16.74], [2.86, 0.0, 16.93], [-0.69, 2.77, 16.93], [1.16, 3.32, 17.11], [4.02, 3.32, 18.5], [0.0, 0.0, 18.68], [2.16, 2.77, 18.68], [2.08, 0.84, 18.87], [1.39, 3.61, 20.26], [-0.69, 2.77, 20.44], [2.86, 0.0, 20.44], [4.71, 0.55, 20.63], [1.86, 0.54, 22.04], [2.17, 2.78, 22.2], [4.32, 5.53, 22.2], [4.26, 3.6, 22.39], [4.93, 0.84, 23.75], [2.78, 0.2, 24.18], [-0.65, 2.77, 23.96], [1.19, 3.4, 24.16], [4.06, 3.15, 25.56], [-1.22, 5.36, 25.49], [2.34, 2.38, 25.22], [1.96, 0.91, 26.17], [-0.48, 5.37, 52.74], [0.72, 2.2, 52.43], [0.01, 4.99, 50.4], [2.37, 5.38, 50.09], [-0.04, 0.56, 47.35], [2.32, 0.95, 47.06], [1.63, 3.72, 44.99], [2.82, 0.56, 44.7], [-0.53, 5.44, 42.07], [0.66, 2.28, 41.77], [-0.03, 5.05, 39.71], [2.32, 5.44, 39.42], [-0.04, 0.56, 36.79], [2.32, 0.95, 36.5], [1.63, 3.72, 34.42], [2.82, 0.56, 34.13], [-0.58, 5.44, 31.48], [0.63, 2.27, 31.17], [-0.06, 5.03, 29.13], [2.28, 5.45, 28.79], [3.07, 2.59, 52.74], [2.88, 4.97, 52.43], [3.56, 2.21, 50.4], [0.2, 2.61, 50.09], [2.13, 3.33, 47.35], [4.49, 3.73, 47.06], [5.18, 0.95, 44.99], [-0.73, 3.33, 44.7], [3.02, 2.67, 42.07], [2.83, 5.05, 41.77], [3.52, 2.27, 39.71], [0.16, 2.67, 39.42], [2.13, 3.33, 36.79], [4.49, 3.73, 36.5], [5.18, 0.95, 34.42], [-0.73, 3.33, 34.13], [2.98, 2.67, 31.48], [2.8, 5.04, 31.15], [3.49, 2.28, 29.13], [0.12, 2.66, 28.84]], "largest_force_eV_per_A": 0.011}, "run_times": ["structure search with the learned potential PET-MAD and D3 (84 atoms): 177 s on 16 vCPUs (AMD EPYC).", "r²SCAN+rVV10 potentials and edges of a bulk crystal in our DFT code, 2 runs (8 atoms): 5 to 6 s each on 16 vCPUs (AMD EPYC, Intel Xeon).", "HSE06 band edges of a bulk crystal in our DFT code, 2 runs (8 atoms): 6 to 9 s each on 16 vCPUs (AMD EPYC).", "r²SCAN+rVV10 relaxation of a slab in our DFT code, 3 runs (40 to 84 atoms): 34 to 252 s each on 16 vCPUs (AMD EPYC).", "r²SCAN+rVV10 single point of a slab in our DFT code, 3 runs (40 to 84 atoms): 14 to 190 s each on 16 vCPUs (AMD EPYC, Intel Xeon)."]}